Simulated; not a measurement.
{"reaction": "Ga(CH3)3 + Zn(C2H5)2 → Ga(C2H5)(CH3)2 + Zn(C2H5)(CH3)", "what": "Exchange of ligands in the gas: CH3 on Ga changes places with C2H5 on the Zn of Zn(C2H5)2.", "about": "One reaction of two uncharged molecules in the gas. The first is a precursor for atomic layer or chemical vapour deposition, a fragment of one or the product of its earlier exchanges, and the other a co-reactant, etchant, by-product or radical that it may meet. Such reactions run where doses overlap, and are only analogues of those on a surface. The reaction was listed by rule, so the same pair may react faster in another way, and its molecules may never have been made. Each is taken as a monomer, though some, such as BH3 and many of Al's, dimerise. Formulas show which atoms are joined, and no multiple bonds.", "method": {"program": "PySCF 2.15.1, in Gaussian basis sets with density fitting. Elements beyond Kr have scalar-relativistic core potentials, and lighter ones no relativity.", "search": "The learned potential OrbMol-v2 searched each molecule's shapes, conformers and spins. It sought the path from random guesses with the bonds half made, and by drawing the free molecules together, and followed each saddle down on both sides. Isomers of one complex are taken to interconvert freely.", "structures": "The lowest few forms of each molecule and the lowest path's saddles were relaxed in ωB97X-D3(BJ), in def2-TZVP with def2-SVP on C and H. So were that path's intermediates, and the reactants' complex and the deepest one where the potential binds them by over 34 kJ/mol, in one whole spin. That functional also gave the harmonic vibrations (by finite differences), the dipoles, the Mayer bond orders and the Hirshfeld charges, whose free atoms are spherical, spin-restricted Hartree–Fock ones.", "energies": "Single points on those structures in def2-TZVPD, with no counterpoise correction. ωB97M-V is the main method, and each molecule has the spin that is lowest in it. Open shells are unrestricted, and so is a singlet saddle, pair's complex or molecule with a partly filled d shell, where ωB97X-D3(BJ) finds that lower. Those states were tested for stability only in that functional, from which the others start. The d⁰ molecules of Cr, Ru and Os were tested too, unless a doubt says otherwise, but are taken as open shells only where all four functionals prefer that by 8 kJ/mol or more, since exact exchange favours it. Other singlet molecules are restricted and untested. r²SCAN has no exact exchange, and usually puts barriers too low. Spin–orbit coupling is left out, but for the levels of free O, OH and halogen atoms, which are from separate first-order PBE0 runs in our DFT code.", "CCSD(T)": "On restricted Hartree–Fock orbitals with a frozen core, in def2-TZVPP, plus MP2's change on going to def2-QZVPP. It isn't extrapolated to a complete basis. Transition metals' outer s and p shells, and the d shells of Ga to Br and In to I, are correlated in these valence bases with no counterpoise correction, which overbinds their saddles and complexes (by up to 26 kJ/mol, or 39%, in a few tests in MP2).", "thermal_terms": "Ideal gases at 1 bar, of rigid rotors with unscaled harmonic vibrations, each in one conformer. The entropy of modes under about 100 cm⁻¹ is damped by Grimme's formula. All the methods share these terms."}, "known_errors": ["Against measurements on small molecules, ωB97M-V missed three of our five marks. Its reaction enthalpies are off by 7 kJ/mol on average (8%) in 27 cases with no transition metal, which passed, and by 20 (24%) in 14 with one, which missed. Its 16 rates of abstraction are off threefold on average, which passed. Its 12 other rates are off twentyfold, and their changes between like cases by 106%, which missed. The worst are its only two of transition metals: Ti(NMe2)4 with NH3 is ten million times too slow, for no known reason, and Fe(CO)4 with H2, which changes spin, 20,000 times too fast. Its 20 activation energies are off by 7 kJ/mol (42%), which missed. In that order CCSD(T), which lacks that Ti case, is off by 6%, 16%, elevenfold, eightfold and 21%. Four more cases have no calculated rate. Nearly all the rates are of silanes and germanes, and none is of Mo, W, Ru, Rh or Ir, nor of an exchange between centres, a silylation, an addition to an oxo or a transfer of O.", "In 47 random cases with a rate, most of them small, a separate search from other random starts gave one over ten times higher in 1 (2%), by 300,000 times, and over ten times lower in 2.", "DFT refines only the potential's lowest saddle for a stage, unless that fails. "], "molecules": {"Ga(CH3)3": {"spin": "singlet", "reacting_bonds": ["Ga–C 1.97 Å, order 1.03"], "charges_e": ["Ga +0.52"], "dipole_D": 0.0, "symmetry_number": 6}, "Zn(C2H5)2": {"spin": "singlet", "reacting_bonds": ["Zn–C 1.96 Å, order 0.97"], "charges_e": ["Zn +0.48"], "dipole_D": 0.13, "symmetry_number": 2}, "Ga(C2H5)(CH3)2": {"spin": "singlet", "reacting_bonds": ["Ga–C 1.98 Å, order 0.99"], "charges_e": ["Ga +0.51"], "dipole_D": 0.08, "symmetry_number": 1}, "Zn(C2H5)(CH3)": {"spin": "singlet", "reacting_bonds": ["Zn–C 1.94 Å, order 1.01"], "charges_e": ["Zn +0.48"], "dipole_D": 0.09, "symmetry_number": 1}}, "reaction_enthalpy_at_298_K_kJ_mol": {"ωB97M-V": -6.8, "PW6B95-D3(BJ)": -5.8, "PBE0-D3(BJ)": -5.9, "r²SCAN-D4": -5.8, "CCSD(T)": -5.7, "range": "1.1 kJ/mol, of values near zero", "signs": "agree"}, "of_which_zero_point_kJ_mol": -0.4, "reaction_entropy_at_298_K_J_mol_K": 13.7, "ωB97M-V_reaction_free_energy_at_1_bar_kJ_mol": {"100 °C": -11.9, "200 °C": -13.4, "300 °C": -14.8, "400 °C": -16.3}, "paths": [{"whole_spin": "singlet", "tries": 176, "path": "The lowest found, which DFT didn't confirm whole, so it has no rate. A lower one may exist.", "stages": [{"no_saddle_in_DFT": "The potential has one between the reactants' complex and the products' complex. DFT converged one from it, but its descents didn't reach those minima.", "electronic_energy_of_the_potentials_saddle_over_the_free_reactants_kJ_mol": {"ωB97M-V": -23.7, "PW6B95-D3(BJ)": -24.1, "PBE0-D3(BJ)": -25.8, "r²SCAN-D4": -31.9, "range": "8.2 kJ/mol, 31% of their mean size", "signs": "agree"}}], "lowest_complexes_found": [{"what": "the products' complex", "enthalpy_over_the_free_reactants_at_298_K_kJ_mol": {"ωB97M-V": -32.2, "PW6B95-D3(BJ)": -31.8, "PBE0-D3(BJ)": -30.5, "r²SCAN-D4": -35.9, "range": "5.4 kJ/mol, 17% of their mean size", "signs": "agree"}, "entropy_at_298_K_J_mol_K": -173.6, "parting": ["Ga–C 2.59 Å, order 0.14", "Zn–C 2.91 Å, order 0.06"], "forming": ["Ga–C 2.00 Å, order 0.93", "Zn–C 1.99 Å, order 0.94"], "charge_on_the_first_reactants_atoms_e": -0.09}, {"what": "the reactants' complex", "enthalpy_over_the_free_reactants_at_298_K_kJ_mol": {"ωB97M-V": -27.3, "PW6B95-D3(BJ)": -27.6, "PBE0-D3(BJ)": -27.0, "r²SCAN-D4": -32.6, "range": "5.6 kJ/mol, 20% of their mean size", "signs": "agree"}, "entropy_at_298_K_J_mol_K": -177.3, "parting": ["Ga–C 2.00 Å, order 0.96", "Zn–C 2.00 Å, order 0.86"], "forming": ["Ga–C 2.58 Å, order 0.14", "Zn–C 2.81 Å, order 0.09"], "charge_on_the_first_reactants_atoms_e": -0.1}]}], "run_times": ["search over shapes, conformers and spins, with the learned potential OrbMol-v2, 4 runs (12 to 16 atoms): 16 to 32 s each on 4 vCPUs (AMD EPYC, Intel Xeon).", "ωB97X-D3(BJ) relaxations and vibrations, and single points in four functionals, in PySCF, 2 runs (12 to 13 atoms): 303 to 341 s each on 4 vCPUs (Intel Xeon).", "ωB97X-D3(BJ) relaxations and vibrations, and single points in four functionals, in PySCF, 2 runs (15 to 16 atoms): 303 to 351 s each on 8 vCPUs (AMD EPYC, Intel Xeon).", "search for a reaction's path, with the learned potential OrbMol-v2, 2 runs (28 atoms): 666 to 1,143 s each on 16 vCPUs (AMD EPYC, Intel Xeon).", "ωB97X-D3(BJ) saddle search and vibrations, and single points in four functionals, in PySCF (28 atoms): 16,660 s on 8 vCPUs (AMD EPYC).", "ωB97X-D3(BJ) relaxation of a complex, its vibrations, and single points in four functionals, in PySCF, 2 runs (28 atoms): 3,258 to 3,842 s each on 8 vCPUs (AMD EPYC).", "CCSD(T) in a triple-zeta basis, and MP2 in that and a quadruple-zeta one, in PySCF, 2 runs (12 to 13 atoms): 567 to 575 s each on 8 vCPUs (AMD EPYC, Intel Xeon).", "CCSD(T) in a triple-zeta basis, and MP2 in that and a quadruple-zeta one, in PySCF, 2 runs (15 to 16 atoms): 1,129 to 1,568 s each on 16 vCPUs (AMD EPYC)."]}